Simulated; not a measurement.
{"material": "P4mm PbTiO₃(100) on F-43m AgI(110)", "family": "junctions of semiconductors and insulators", "design": {"substrate": "AgI", "film": "PbTiO3", "fit": 1}, "method": "One abrupt interface between two stoichiometric slabs in vacuum, at 0 K, with the film strained to the substrate. Indices are on the axes of each space group's standard setting. Each crystal was relaxed beforehand in r²SCAN+rVV10 in VASP. The learned potential PET-MAD ranked its faces and endings, and with D3 chose the arrangement, and but for magnetic metals and some other magnets set the film's thinning and inner displacements and each slab's far face, which DFT holds as they are. r²SCAN+rVV10 in our DFT code (PAW, 480 eV, dipole correction) relaxed up to 6 Å on each side of the interface, and the same atoms of each slab alone, for up to three pairs of endings. The values are those of the pair with the highest work of separation less the cost of its two cuts, which is the potential's less what the bare slabs gain in DFT. Band edges are those of the unstrained bulk crystals in HSE06, plus any spin–orbit shift from r²SCAN in VASP, lined up by the atoms' potentials in each slab's middle, and followed to the interface along any field there.", "check_against_measurements": {"summary": "The valence offsets were compared with published measurements on 103 pairs, whatever face was measured, and the conduction offsets on 40, many of them derived from measured gaps. They were 0.91 and 0.93 eV off (root mean square). Half of the valence offsets were within 0.38 eV, but 19 missed by over 1 eV, and the worst by 3.9 eV. Sorted afterwards, those with a face that is said to be made neutral by a partly filled plane, or with a warning of a field, did no better than predicting no change, and those with a gap of over 6 eV were about 1.2 eV off. The work and the dipole are unchecked. About a fifth of the library was added after this comparison: most of its magnets, ordered alloys and semimetals, every crystal of over 24 atoms, and those with Pr, Nd or a noble gas.", "properties": {"valence offset": {"bar": "missed, with a mean error in a change of 0.92 eV, against a bar of 0.35 and 1.76 for predicting no change", "least_change_taken_as_resolved": "0.95 eV"}, "conduction offset": {"bar": "missed, with a mean error in a change of 0.70 eV, against a bar of 0.35 and 1.42 for predicting no change", "least_change_taken_as_resolved": "0.95 eV"}}}, "known_limit": "Our DFT code often warns that a k-mesh, which is shifted off Γ, lacks the crystal's symmetry. For 107 bulk crystals with that warning, the HSE06 gaps were within 0.1 eV of VASP's. Its effect on the slabs is untested.", "warnings": ["Nothing tests how far the two crystals would react in time, or whether this interface could be grown. Other faces, endings or oxygen contents can give very different values."], "caution": "Some of these results are doubtful; see the notes after them.", "substrate": {"formula": "AgI", "space_group": "F-43m", "lattice_lengths_A": [6.512, 6.512, 6.512], "face": "(110)", "cells_in_the_ending": 1, "outer_planes_before_relaxing": "AgI, AgI at 2.3 Å", "on_the_relaxed_bare_face": "each element's outermost atom lies at a depth of 0.0 Å for I and 1.3 Å for Ag", "hse06_gap_eV": 2.28, "r2scan_rvv10_gap_without_spin_orbit_coupling_eV": 1.75, "spin_orbit_coupling_included": true, "bare_ionisation_energy_eV": 6.17, "bare_electron_affinity_eV": 3.9}, "film": {"formula": "PbTiO3", "space_group": "P4mm", "lattice_lengths_A": [3.895, 3.895, 4.133], "face": "(100)", "cells_in_the_ending": 1, "outer_planes_before_relaxing": "TiO₂, PbO at 1.9 Å", "on_the_relaxed_bare_face": "each element's outermost atom lies at a depth of 0.0 Å for O, 0.3 Å for Ti and 1.9 Å for Pb", "note": "The lattice lengths are the unstrained crystal's, and the bare levels the strained film's.", "hse06_gap_eV": 2.86, "r2scan_rvv10_gap_without_spin_orbit_coupling_eV": 2.0, "spin_orbit_coupling_included": true, "bare_ionisation_energy_eV": 6.33, "bare_electron_affinity_eV": 3.47}, "fit": "6 cells of PbTiO₃(100) on 3 of AgI(110), with [001] along [1-1-2], in 90.0 Å² and 198 atoms; the film is strained by −3.5% and −3.5% in the plane and +2.9% along its normal", "values": {"valence_offset_eV": -1.02, "conduction_offset_eV": -0.44, "work_of_separation_J_per_m2": 0.34, "shortest_distance_across_A": 2.35, "interface_dipole_eV": -0.87, "alignment": "staggered (type II), with the lower conduction edge in PbTiO₃ and the higher valence edge in AgI"}, "standard_errors": {}, "definitions": {"valence_offset_eV": "The film's valence edge less the substrate's.", "conduction_offset_eV": "The film's conduction edge less the substrate's.", "work_of_separation_J_per_m2": "The energy to part the interface into two relaxed slabs, with the film still strained.", "shortest_distance_across_A": "The shortest distance between an atom of the substrate and one of the film.", "interface_dipole_eV": "How far joining raises the film's levels against the substrate's, from where a common vacuum level puts them."}, "search": ["the learned potential PET-MAD, with D3's dispersion, relaxed 64 placings of 2 pairs of endings, and has a work of separation of 0.32 J/m² for this one", "AgI ends, before relaxing and in one cell of its face, in AgI, AgI at 2.3 Å", "PbTiO₃ ends, before relaxing and in one cell of its face, in TiO₂, PbO at 1.9 Å"], "other_endings": ["in the same DFT with PbTiO₃ ending in PbO, TiO₂ at 1.9 Å, which ranks 0.10 J/m² behind: valence offset +0.15 eV, conduction offset +0.73 eV, dipole −1.07 eV and work of separation 0.25 J/m², with a bare ionisation energy of 4.95 eV for PbTiO₃ and O–Ag nearest across (its joined cell's furthest atom, of Ag, moved 2.24 Å; less sure, for a rearranged joined cell and a rearranged bare slab)"], "bonding": "shortest distance across 2.35 Å (O–Ag, the film's atom first); contacts within 1.17 times their covalent radii and 0.7 Å of both atoms' shortest: O–Ag 2.2 per nm² at 2.35–2.38 Å, Ti–I 3.3 per nm² at 2.98–3.00 Å", "structure": {"cell_A": [[4.605, 6.512, 0.0], [-9.21, 6.512, 0.0], [0.0, 0.0, 50.4]], "symbols": "Ag I Ag I Ag I Ag I Ag I Ag I Ag I Ag I Ag I Ag I Ag I Ag I Ag I Ag I Ag I Ag I Ag I Ag I Ag I Ag I Ag I Ag I Ag I Ag I Pb O Ti O O Pb O Ti O O Pb O Ti O O Pb O Ti O O Pb O Ti O O Pb O Ti O O Pb O Ti O O Pb O Ti O O Pb O Ti O O Pb O Ti O O Pb O Ti O O Pb O Ti O O Pb O Ti O O Pb O Ti O O Pb O Ti O O Pb O Ti O O Pb O Ti O O Pb O Ti O O Pb O Ti O O Pb O Ti O O Pb O Ti O O Pb O Ti O O Pb O Ti O O Pb O Ti O O Pb O Ti O O Pb O Ti O O Pb O Ti O O Pb O Ti O O Pb O Ti O O Pb O Ti O O", "substrate_atoms": 48, "positions_from_the_learned_potential_A": [[-2.74, 9.07, 8.27], [-5.0, 8.23, 6.94], [-4.33, 6.71, 9.17], [-6.73, 5.03, 9.45], [-2.3, 9.77, 11.65], [-4.6, 8.14, 11.65], [-4.6, 6.51, 13.95], [-2.3, 11.4, 13.95], [-2.3, 9.77, 16.25], [-4.6, 8.14, 16.25], [-4.6, 6.51, 18.56], [-2.3, 11.4, 18.56], [-2.64, 9.33, 20.41], [-4.89, 7.83, 21.07], [-5.02, 5.72, 23.06], [-2.92, 11.15, 22.68], [-7.34, 9.07, 8.27], [-0.4, 1.72, 6.94], [-8.94, 6.71, 9.17], [2.48, 5.03, 9.45], [2.3, 3.26, 11.65], [0.0, 1.63, 11.65], [0.0, 0.0, 13.95], [2.3, 4.88, 13.95], [2.3, 3.26, 16.25], [0.0, 1.63, 16.25], [0.0, 0.0, 18.56], [2.3, 4.88, 18.56], [-6.78, 9.88, 20.98], [0.1, 1.76, 20.81], [-8.62, 7.18, 23.41], [2.46, 5.6, 22.66], [-2.74, 2.56, 8.27], [-0.4, 8.23, 6.94], [0.27, 6.71, 9.17], [-2.12, 5.03, 9.45], [-2.3, 3.26, 11.65], [-0.0, 8.14, 11.65], [0.0, 6.51, 13.95], [-2.3, 4.88, 13.95], [-2.3, 3.26, 16.25], [-0.0, 8.14, 16.25], [0.0, 6.51, 18.56], [-2.3, 4.88, 18.56], [-2.49, 2.73, 20.41], [-0.27, 7.98, 20.98], [-0.18, 6.1, 23.4], [-2.45, 4.68, 22.62], [0.23, 5.98, 43.46], [-2.77, 4.98, 43.44], [-2.61, 5.21, 41.55], [-1.57, 6.66, 41.54], [-1.27, 3.84, 41.52], [0.12, 5.86, 39.48], [-2.75, 5.0, 39.49], [-2.64, 5.2, 37.51], [-1.55, 6.64, 37.51], [-1.24, 3.88, 37.51], [0.09, 5.85, 35.51], [-2.74, 5.0, 35.5], [-2.64, 5.2, 33.5], [-1.55, 6.64, 33.5], [-1.24, 3.88, 33.5], [0.09, 5.85, 31.5], [-2.74, 5.0, 31.49], [-2.63, 5.22, 29.51], [-1.59, 6.66, 29.53], [-1.23, 3.89, 29.44], [0.11, 5.76, 27.36], [-2.78, 5.08, 27.47], [-2.64, 5.18, 25.56], [-1.6, 6.64, 25.52], [-1.17, 3.92, 25.58], [-2.08, 2.73, 43.46], [-0.46, 8.24, 43.44], [-0.31, 8.47, 41.55], [-3.87, 3.4, 41.54], [1.03, 7.1, 41.52], [-2.18, 2.61, 39.48], [-0.45, 8.25, 39.49], [-0.33, 8.46, 37.51], [-3.85, 3.39, 37.51], [1.07, 7.14, 37.51], [-2.21, 2.6, 35.51], [-0.43, 8.26, 35.5], [-0.33, 8.46, 33.5], [-3.85, 3.39, 33.5], [1.07, 7.14, 33.5], [-2.21, 2.6, 31.5], [-0.43, 8.26, 31.49], [-0.32, 8.45, 29.54], [-3.87, 3.39, 29.5], [1.05, 7.13, 29.53], [-2.21, 2.57, 27.44], [-0.41, 8.27, 27.52], [-0.31, 8.48, 25.68], [-3.88, 3.42, 25.6], [1.02, 7.15, 25.35], [-2.84, 8.15, 43.46], [-5.84, 7.15, 43.44], [-5.68, 7.38, 41.55], [-4.64, 8.83, 41.54], [-4.34, 6.01, 41.52], [-2.95, 8.03, 39.48], [-5.82, 7.17, 39.49], [-5.71, 7.37, 37.51], [-4.62, 8.81, 37.51], [-4.31, 6.05, 37.51], [-2.98, 8.02, 35.51], [-5.81, 7.17, 35.5], [-5.71, 7.37, 33.5], [-4.62, 8.81, 33.5], [-4.31, 6.05, 33.5], [-2.98, 8.02, 31.5], [-5.81, 7.17, 31.49], [-5.69, 7.39, 29.55], [-4.64, 8.83, 29.54], [-4.33, 6.05, 29.51], [-2.99, 7.98, 27.38], [-5.83, 7.27, 27.51], [-5.72, 7.41, 25.65], [-4.66, 8.86, 25.59], [-4.35, 6.12, 25.32], [-5.15, 4.9, 43.46], [-3.53, 10.41, 43.44], [-3.38, 10.64, 41.55], [-6.94, 5.57, 41.54], [-2.04, 9.27, 41.52], [-5.25, 4.78, 39.48], [-3.52, 10.42, 39.49], [-3.4, 10.63, 37.51], [-6.92, 5.56, 37.51], [-2.0, 9.31, 37.51], [-5.28, 4.77, 35.51], [-3.5, 10.43, 35.5], [-3.4, 10.63, 33.5], [-6.92, 5.56, 33.5], [-2.0, 9.31, 33.5], [-5.28, 4.77, 31.5], [-3.5, 10.43, 31.49], [-3.39, 10.61, 29.52], [-6.96, 5.57, 29.48], [-2.0, 9.31, 29.52], [-5.29, 4.72, 27.43], [-3.48, 10.4, 27.53], [-3.37, 10.62, 25.6], [-6.96, 5.58, 25.74], [-1.97, 9.33, 25.46], [-5.91, 10.33, 43.46], [0.3, 2.81, 43.44], [0.46, 3.04, 41.55], [1.5, 4.48, 41.54], [-7.41, 8.18, 41.52], [-6.02, 10.2, 39.48], [0.32, 2.83, 39.49], [0.43, 3.03, 37.51], [1.52, 4.47, 37.51], [-7.38, 8.22, 37.51], [-6.05, 10.2, 35.51], [0.33, 2.83, 35.5], [0.43, 3.03, 33.5], [1.52, 4.47, 33.5], [-7.38, 8.22, 33.5], [-6.05, 10.2, 31.5], [0.33, 2.83, 31.49], [0.45, 3.02, 29.54], [1.49, 4.48, 29.49], [-7.39, 8.21, 29.55], [-6.02, 10.19, 27.41], [0.4, 2.72, 27.51], [0.46, 2.98, 25.68], [1.49, 4.45, 25.68], [-7.36, 8.23, 25.13], [-8.22, 7.07, 43.46], [2.61, 6.07, 43.44], [2.76, 6.3, 41.55], [-0.8, 1.23, 41.54], [-5.11, 11.44, 41.52], [-8.32, 6.95, 39.48], [2.62, 6.08, 39.49], [2.74, 6.29, 37.51], [-0.78, 1.22, 37.51], [-5.07, 11.48, 37.51], [-8.35, 6.94, 35.51], [2.64, 6.09, 35.5], [2.74, 6.29, 33.5], [-0.78, 1.22, 33.5], [-5.07, 11.48, 33.5], [-8.35, 6.94, 31.5], [2.64, 6.09, 31.49], [2.73, 6.3, 29.51], [-0.82, 1.23, 29.53], [-5.08, 11.5, 29.47], [-8.36, 6.77, 27.54], [2.61, 6.2, 27.48], [2.76, 6.29, 25.55], [-0.81, 1.22, 25.42], [-5.03, 11.53, 25.57]], "relaxed_positions_A": [[-2.74, 9.07, 8.27], [-5.0, 8.23, 6.94], [-4.33, 6.71, 9.17], [-6.73, 5.03, 9.45], [-2.3, 9.77, 11.65], [-4.6, 8.14, 11.65], [-4.6, 6.51, 13.95], [-2.3, 11.4, 13.95], [-2.3, 9.77, 16.25], [-4.6, 8.14, 16.25], [-4.6, 6.51, 18.56], [-2.3, 11.4, 18.56], [-2.66, 9.3, 20.37], [-4.89, 7.79, 21.1], [-5.03, 5.59, 23.1], [-2.94, 11.13, 22.67], [-7.34, 9.07, 8.27], [-0.4, 1.72, 6.94], [-8.94, 6.71, 9.17], [2.48, 5.03, 9.45], [2.3, 3.26, 11.65], [0.0, 1.63, 11.65], [0.0, 0.0, 13.95], [2.3, 4.88, 13.95], [2.3, 3.26, 16.25], [0.0, 1.63, 16.25], [0.0, 0.0, 18.56], [2.3, 4.88, 18.56], [-6.74, 9.88, 21.01], [0.12, 1.78, 20.8], [-8.57, 7.2, 23.38], [2.47, 5.62, 22.64], [-2.74, 2.56, 8.27], [-0.4, 8.23, 6.94], [0.27, 6.71, 9.17], [-2.12, 5.03, 9.45], [-2.3, 3.26, 11.65], [0.0, 8.14, 11.65], [0.0, 6.51, 13.95], [-2.3, 4.88, 13.95], [-2.3, 3.26, 16.25], [0.0, 8.14, 16.25], [0.0, 6.51, 18.56], [-2.3, 4.88, 18.56], [-2.48, 2.71, 20.37], [-0.27, 8.0, 20.98], [-0.17, 6.1, 23.39], [-2.44, 4.66, 22.61], [0.23, 5.99, 43.45], [-2.76, 4.99, 43.44], [-2.61, 5.22, 41.55], [-1.57, 6.66, 41.54], [-1.26, 3.85, 41.52], [0.13, 5.87, 39.47], [-2.74, 5.0, 39.49], [-2.63, 5.21, 37.51], [-1.54, 6.65, 37.51], [-1.23, 3.89, 37.5], [0.09, 5.86, 35.5], [-2.73, 5.01, 35.5], [-2.63, 5.21, 33.5], [-1.54, 6.65, 33.5], [-1.23, 3.89, 33.5], [0.09, 5.86, 31.5], [-2.73, 5.01, 31.49], [-2.63, 5.22, 29.5], [-1.59, 6.67, 29.52], [-1.23, 3.9, 29.43], [0.09, 5.76, 27.36], [-2.78, 5.09, 27.46], [-2.64, 5.19, 25.56], [-1.6, 6.65, 25.52], [-1.17, 3.93, 25.58], [-2.07, 2.73, 43.45], [-0.46, 8.24, 43.44], [-0.31, 8.47, 41.55], [-3.87, 3.4, 41.54], [1.04, 7.1, 41.52], [-2.18, 2.61, 39.47], [-0.44, 8.26, 39.49], [-0.33, 8.47, 37.51], [-3.85, 3.39, 37.51], [1.07, 7.14, 37.5], [-2.21, 2.6, 35.5], [-0.43, 8.26, 35.5], [-0.33, 8.47, 33.5], [-3.85, 3.39, 33.5], [1.07, 7.14, 33.5], [-2.21, 2.6, 31.5], [-0.43, 8.26, 31.49], [-0.32, 8.46, 29.53], [-3.87, 3.4, 29.5], [1.05, 7.14, 29.53], [-2.21, 2.55, 27.4], [-0.4, 8.28, 27.5], [-0.31, 8.48, 25.66], [-3.88, 3.42, 25.6], [1.02, 7.16, 25.35], [-2.84, 8.16, 43.45], [-5.83, 7.16, 43.44], [-5.68, 7.39, 41.55], [-4.64, 8.83, 41.54], [-4.33, 6.02, 41.52], [-2.94, 8.04, 39.47], [-5.81, 7.17, 39.49], [-5.7, 7.38, 37.51], [-4.61, 8.82, 37.51], [-4.3, 6.06, 37.5], [-2.98, 8.03, 35.5], [-5.8, 7.18, 35.5], [-5.7, 7.38, 33.5], [-4.61, 8.82, 33.5], [-4.3, 6.06, 33.5], [-2.98, 8.03, 31.5], [-5.8, 7.18, 31.49], [-5.69, 7.39, 29.53], [-4.65, 8.84, 29.54], [-4.32, 6.06, 29.5], [-2.99, 7.97, 27.36], [-5.82, 7.29, 27.49], [-5.72, 7.42, 25.63], [-4.67, 8.86, 25.58], [-4.35, 6.13, 25.32], [-5.14, 4.9, 43.45], [-3.53, 10.41, 43.44], [-3.38, 10.64, 41.55], [-6.94, 5.58, 41.54], [-2.03, 9.27, 41.52], [-5.25, 4.78, 39.47], [-3.51, 10.43, 39.49], [-3.4, 10.64, 37.51], [-6.92, 5.56, 37.51], [-2.0, 9.31, 37.5], [-5.28, 4.77, 35.5], [-3.5, 10.43, 35.5], [-3.4, 10.64, 33.5], [-6.92, 5.56, 33.5], [-2.0, 9.31, 33.5], [-5.28, 4.77, 31.5], [-3.5, 10.43, 31.49], [-3.39, 10.61, 29.51], [-6.96, 5.58, 29.47], [-2.0, 9.32, 29.51], [-5.3, 4.71, 27.41], [-3.49, 10.42, 27.51], [-3.37, 10.63, 25.58], [-6.96, 5.6, 25.73], [-1.98, 9.33, 25.48], [-5.91, 10.33, 43.45], [0.31, 2.81, 43.44], [0.46, 3.04, 41.55], [1.5, 4.49, 41.54], [-7.4, 8.19, 41.52], [-6.01, 10.21, 39.47], [0.33, 2.83, 39.49], [0.44, 3.04, 37.51], [1.53, 4.48, 37.51], [-7.37, 8.23, 37.5], [-6.05, 10.2, 35.5], [0.34, 2.84, 35.5], [0.44, 3.04, 33.5], [1.53, 4.48, 33.5], [-7.37, 8.23, 33.5], [-6.05, 10.2, 31.5], [0.34, 2.84, 31.49], [0.45, 3.03, 29.53], [1.5, 4.48, 29.49], [-7.39, 8.22, 29.54], [-6.01, 10.17, 27.41], [0.42, 2.74, 27.49], [0.47, 2.99, 25.66], [1.5, 4.46, 25.67], [-7.38, 8.23, 25.12], [-8.21, 7.07, 43.45], [2.61, 6.07, 43.44], [2.76, 6.3, 41.55], [-0.8, 1.23, 41.54], [-5.1, 11.45, 41.52], [-8.32, 6.95, 39.47], [2.63, 6.09, 39.49], [2.74, 6.29, 37.51], [-0.78, 1.22, 37.51], [-5.07, 11.49, 37.5], [-8.35, 6.95, 35.5], [2.64, 6.09, 35.5], [2.74, 6.29, 33.5], [-0.78, 1.22, 33.5], [-5.07, 11.49, 33.5], [-8.35, 6.95, 31.5], [2.64, 6.09, 31.49], [2.73, 6.3, 29.51], [-0.82, 1.24, 29.52], [-5.07, 11.51, 29.46], [-8.38, 6.77, 27.5], [2.61, 6.2, 27.47], [2.75, 6.29, 25.55], [-0.81, 1.23, 25.44], [-5.03, 11.54, 25.56]], "largest_force_eV_per_A": 0.049}, "notes_on_the_results": {"warnings": ["The slab of PbTiO₃ carries a field, by which its levels are put 0.13 eV higher at the interface than in its middle. The values are less sure for that.", "Alone, the slab of AgI has rearranged, moving an atom of Ag by 1.5 Å. Its bare levels are that slab's, and the work is measured against it."]}, "run_times": ["structure search with the learned potential PET-MAD and D3 (198 atoms): 729 s on 16 vCPUs (AMD EPYC).", "r²SCAN+rVV10 potentials and edges of a bulk crystal in our DFT code, 2 runs (2 to 5 atoms): 4 to 6 s each on 16 vCPUs (AMD EPYC).", "HSE06 band edges of a bulk crystal in our DFT code, 2 runs (2 to 5 atoms): 8 to 10 s each on 16 vCPUs (AMD EPYC).", "r²SCAN+rVV10 relaxation of a slab in our DFT code, 5 runs (48 to 198 atoms): 24 to 748 s each on 16 vCPUs (AMD EPYC, Intel Xeon).", "r²SCAN+rVV10 single point of a slab in our DFT code, 5 runs (48 to 198 atoms): 47 to 1,514 s each on 16 vCPUs (AMD EPYC, Intel Xeon)."]}